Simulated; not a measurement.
{"film": "amorphous In–Ga–Zn oxide (In:Ga:Zn = 1:3:2)", "defect": "one added O", "series": "Added O atoms in amorphous In–Ga–Zn oxide (In:Ga:Zn = 1:3:2), from site to site", "method": "Plane-wave PAW DFT in our DFT code, at the one k-point (¼, ¼, ¼) and at the film's own fixed lattice. r²SCAN found the structures, with the middle of a smooth cutoff at 330 eV in the searches and then at 540 eV. HSE06, DD-PBE0 and HISS are single points at those structures, at 510 eV. DD-PBE0 has 1/ε∞ = 0.294 of exact exchange, by the film's calculated ε∞, and HISS is a double range-separated hybrid. An even number of electrons was relaxed without spin, and then tested for a lower magnetic state in r²SCAN, but in the hybrids only at a peroxide's saddles with a narrow gap. \"HSE06, relaxed\" is no single point, but has each structure converged again in HSE06. At each charge DFT relaxed starting structures about the site. Where a first round of those gave a form of the wanted sort, with an even number of electrons, a learned potential proposed more. The lowest form of that sort was taken, which needn't be the lowest in the cell. Where hops were searched, it then settled, step by step, into any lower minimum that it reaches with its charge kept, either over less than 0.2 eV or, if that minimum is no hop away, by a way no higher than its lowest hop. The film wasn't annealed about it. At −2 the added O is an oxide ion like the rest, and is taken to be the one that is left over when all O are matched to the perfect film's sites by the least movement. At 0 two O are bonded, as a peroxide. The first starts lay within about 3.5 Å of the chosen O, and were followed wherever they relaxed to. The charge −1, which has one hole within 4.2 Å of the added O, was searched from their forms. A single hole counts as trapped if two atoms have at least 0.45 of its spin in r²SCAN, by Hirshfeld's moments. r²SCAN tends to spread a hole, and to distort the film too little about it. It may find none where a hybrid would, and the hybrids' single points may bind one too weakly. That, or a missed form, would make the correlation energy U too low. So a hole was also relaxed in HSE06 directly, with the metals pushed back from one O near the defect, and the spin set there. It began from r²SCAN's lowest minimum, or from the form with no hole, and r²SCAN's starts may include its result. In \"HSE06, relaxed\", levels and comparisons between sites take the lower of the two forms, unless that hole went over 4.2 Å away. Where it's over 0.1 eV the lower, those comparisons leave out the other methods' values that involve this charge, as a film's means always do. They leave out those values in every method where HSE06's hole didn't stay at the defect, and r²SCAN's lies over 0.2 eV above one that spread or went elsewhere. A hop moves the defect by over 1.5 Å, or changes which anions are bonded to each other. It keeps its charge all the way, and in r²SCAN has a barrier back of at least 0.15 eV. Ways on which the charge leaves for a band weren't aimed at, and don't count. An oxide ion often moves by pushing on the next, so any O within 3 Å of it may make that move. But where the spare's own place moves no more than 1.5 Å, it's called a rearrangement, and isn't ranked among the ion's hops. A peroxide's paths were searched without spin, so a lower one on which its two holes part would be missed. A hop's barrier is r²SCAN's highest saddle over the start, with no zero-point energy or correction for images. Where it has several, those within 0.1 eV of that one were tested too, and some lower ones, as where its prefactor is large. So was every saddle at which a peroxide's bond is over 1.6 Å long, or shared with a third O, as the hybrids raise those. Its rate adds the waiting time over any of them that lengthens the wait by a quarter or more in some method. An untested one may still be the slowest. A rate is along that one way, and counts no time in any minimum but the start. A hop's end may fall further. A single hop may be undone, so these aren't the activation energies of diffusion. Climbing-image nudged elastic bands (NEBs) ran towards the likeliest neighbouring minima. A saddle was sought at each hump, and any that converged was relaxed down both sides, until saddles, or NEBs with no hump, joined the two ends, or a few rounds had run. The lowest hops found are given, with each sort of end in turn. Rates are from harmonic transition-state theory with quantum modes and no thermal expansion, times Skodje and Truhlar's tunnelling factor for a parabolic barrier. A prefactor is one saddle's rate divided by exp(−barrier/kT), so it includes the zero-point energy, which the barrier leaves out. Every method's rate has r²SCAN's prefactor, in which any other mode within 15 cm⁻¹ of zero counts as 15. The modes are the whole cell's, at the lower cutoff. Structures and charges are r²SCAN's. A way that was still unjoined after a few rounds of NEBs was dropped, unless those put it under every joined hop, in which case more were run. In, Ga and Zn count as bonded to O, F or N within 2.65, 2.35 and 2.5 Å, and to Cl within 0.35 more. Two anions are bonded within 2.1 Å, or 2.3 with Cl. A metal's count of O leaves out an added O₂. Its bond to O is broken or made if it passes that length by 0.15 Å on both sides.", "film's_making": "The film is modelled by 8 cubic, periodic and stoichiometric cells of 168 atoms, with no surface and no hydrogen of their own. A learned potential cooled each from a melt, at 10 K/ps from 1,900 to 700 K, at no pressure. r²SCAN relaxed the cells to zero pressure, though a cube keeps a shear stress of about 1 GPa, and aged them: it put a vacancy (neutral, and +2) or a proton at each O, or a hydride beside each metal atom, relaxed, undid that and relaxed again, and kept any form that was over 0.04 eV lower with no O–O or metal–metal bond. A wider search can still find lower ones. A sputtered or ALD film isn't made so, and its structure may differ.", "known_errors": "At 14 sites of seven such defects in two compositions, r²SCAN's search was repeated with about twice the starts and paths. Two, of F and Cl in an O's place, found lower starts and hadn't ended. Of the others' 14 lowest barriers, eight stayed within 0.05 eV, and six fell, by 3 to 23%, so a lower hop is often missed. Converged again in cells four times as large, in r²SCAN at the lower cutoff, 13 barriers moved by 0.06 eV (root mean square; 4% of their mean), and one of them by about 20%. Another, which moves 26 atoms, didn't converge there. At the same structures, 94 r²SCAN barriers, none of them O₂'s, differed in VASP by 0.05 eV (root mean square; 4% of their mean), and the oxide ion's by 9%. Against the RPA at the same structures, 131 barriers of F, Cl, N₂ and the oxide ion differed by 8% in r²SCAN, 4% in HSE06, 5% in DD-PBE0 and 14% in HISS (root mean squares, over their mean of 1.3 eV). But 31 of a peroxide were on average 5% under the RPA's in r²SCAN, and 28% over it in HSE06, 33% in DD-PBE0 and 55% in HISS. These defects' prefactors weren't tested, and nor was the harmonic approximation.", "lab_check": "We know of no measured barrier or rate that is surely this defect's, so these values are unchecked.", "cell": {"atoms": "In12 Ga36 Zn24 O96", "side_Å": 12.92, "film's_density_g/cm³": 5.48}, "site": "cell 4, site 145, an O that was chosen at random, apart from its cell's others", "charges": [{"charge": "−2", "start": {"it_is": "an oxide ion", "its_anions": [{"atom": "O", "its_metals_(and_how_many_O_each_has)": "Ga at 1.86 Å (4 O), Ga at 1.88 Å (4 O), Zn at 2.07 Å (4 O)", "Bader_charge_e": -1.3}]}, "other_charges'_lowest_forms,_with_electrons_at_the_conduction_edge": {"0": {"away_Å": 6.9, "over_this_start,_with_that_move_but_no_barrier_eV": {"r²SCAN": 2.9, "HSE06": 3.29, "DD-PBE0": 4.26, "HISS": 4.12, "HSE06, relaxed": 3.33}}}, "search": "22 relaxations at neighbouring places, 20 NEBs and 23 saddles, some of which may be the same", "hops": [{"hop": "the spare oxide ion moves on", "the_spare's_place_moves,_whichever_O_takes_it,_by_Å": 8.67, "saddles_on_the_way": 2, "film's_change": {"furthest_move": "O by 2.18 Å", "move_over_0.5_Å": "6 O, 4 Ga, 1 Zn and 1 In", "bonds_broken": "1 In–O, 3 Ga–O and 4 Zn–O", "bonds_made": "2 In–O, 4 Ga–O and 5 Zn–O"}, "saddle": {"its_unstable_mode_moves_most": "Ga", "moving_O's_metals": "Ga at 1.84 Å (4 O), Zn at 1.97 Å (4 O), Ga at 2.03 Å (6 O)", "atoms_within_3.5_Å_of_the_moving_O_xyz": "O 0.00 0.00 0.00; Ga 1.81 -0.21 -0.25; Zn -1.33 1.42 -0.33; Ga -0.99 -1.38 -1.10; Ga -0.53 0.27 2.46; O -2.44 0.15 -1.22; O -1.04 -2.52 0.51; O -0.31 -0.25 -2.80; Zn 0.61 -2.35 1.50; O -2.18 0.17 1.86; O 2.09 -1.97 0.22; O 2.70 0.71 1.05; O 0.80 -0.88 2.80; Zn 0.57 1.41 -2.81; O 2.66 0.28 -1.80; O 0.27 -2.62 -1.91; O -0.66 2.69 -1.86; O -0.16 2.03 2.84", "imaginary_wavenumber_cm⁻¹": 106}, "end": {"it_is": "an oxide ion", "its_anions": [{"atom": "O", "its_metals_(and_how_many_O_each_has)": "Ga at 1.86 Å (4 O), Ga at 1.86 Å (5 O), Zn at 1.92 Å (4 O)", "Bader_charge_e": -1.33}]}, "end_over_the_start_eV": {"r²SCAN": 0.8, "HSE06": 0.74, "DD-PBE0": 0.71, "HISS": 0.67, "HSE06, relaxed": 0.75}, "barrier_eV": {"r²SCAN": 1.5, "HSE06": 1.57, "DD-PBE0": 1.59, "HISS": 1.68, "HSE06, relaxed": 1.57}, "barrier's_range_across_methods": {"eV": 0.18, "percent_of_their_mean": 11}, "zero-point_change_eV": 0.0, "rates": {"100 °C": {"prefactor_THz": 2.0, "log10_of_the_rate_per_second": {"r²SCAN": -7.9, "HSE06": -8.9, "DD-PBE0": -9.2, "HISS": -10.3, "HSE06, relaxed": -8.9}, "range_in_decades": 2.4}, "250 °C": {"prefactor_THz": 2.0, "log10_of_the_rate_per_second": {"r²SCAN": -2.1, "HSE06": -2.8, "DD-PBE0": -3.0, "HISS": -3.8, "HSE06, relaxed": -2.8}, "range_in_decades": 1.7}, "400 °C": {"prefactor_THz": 2.1, "log10_of_the_rate_per_second": {"r²SCAN": 1.1, "HSE06": 0.5, "DD-PBE0": 0.4, "HISS": -0.2, "HSE06, relaxed": 0.6}, "range_in_decades": 1.3}}}, {"hop": "the spare oxide ion moves on", "the_spare's_place_moves,_whichever_O_takes_it,_by_Å": 2.76, "saddles_on_the_way": 3, "film's_change": {"furthest_move": "O by 2.76 Å", "move_over_0.5_Å": "6 O, 1 Zn and 2 Ga", "bonds_broken": "1 In–O, 3 Ga–O and 2 Zn–O", "bonds_made": "1 In–O, 4 Ga–O and 3 Zn–O"}, "saddle": {"its_unstable_mode_moves_most": "O", "moving_O's_metals": "Ga at 1.88 Å (4 O), Zn at 2.03 Å (5 O), Ga at 2.19 Å (5 O)", "atoms_within_3.5_Å_of_the_moving_O_xyz": "O 0.00 0.00 0.00; Ga 0.77 -0.49 1.64; Zn -1.78 0.56 0.79; Ga -0.64 0.51 -2.03; Ga 0.40 -2.02 -1.38; O 0.98 -0.48 -2.26; O -0.94 -0.95 2.23; O -2.33 0.05 -1.25; Ga 0.49 2.71 -0.17; O -0.80 2.46 1.10; O 2.17 1.93 -0.32; Zn 2.57 0.37 -1.44; O 1.88 -1.95 1.26; O -0.36 2.35 -1.81; O -0.39 -3.17 0.04; Ga -1.46 -2.48 1.44; O 1.05 0.53 3.13", "imaginary_wavenumber_cm⁻¹": 113}, "end": {"it_is": "an oxide ion", "its_anions": [{"atom": "O", "its_metals_(and_how_many_O_each_has)": "Ga at 1.88 Å (4 O), Ga at 2.01 Å (5 O), Zn at 2.01 Å (5 O), Ga at 2.24 Å (5 O)", "Bader_charge_e": -1.32}]}, "end_over_the_start_eV": {"r²SCAN": 1.24, "HSE06": 1.33, "DD-PBE0": 1.38, "HISS": 1.56, "HSE06, relaxed": 1.34}, "barrier_eV": {"r²SCAN": 1.59, "HSE06": 1.7, "DD-PBE0": 1.77, "HISS": 2.02, "HSE06, relaxed": 1.7}, "barrier's_range_across_methods": {"eV": 0.43, "percent_of_their_mean": 25}, "zero-point_change_eV": -0.07, "rates": {"100 °C": {"prefactor_THz": 15.0, "log10_of_the_rate_per_second": {"r²SCAN": -8.3, "HSE06": -9.7, "DD-PBE0": -10.7, "HISS": -14.1, "HSE06, relaxed": -9.8}, "range_in_decades": 5.9}, "250 °C": {"prefactor_THz": 11.0, "log10_of_the_rate_per_second": {"r²SCAN": -2.3, "HSE06": -3.3, "DD-PBE0": -4.0, "HISS": -6.5, "HSE06, relaxed": -3.4}, "range_in_decades": 4.2}, "400 °C": {"prefactor_THz": 9.5, "log10_of_the_rate_per_second": {"r²SCAN": 1.1, "HSE06": 0.3, "DD-PBE0": -0.3, "HISS": -2.2, "HSE06, relaxed": 0.2}, "range_in_decades": 3.3}}}], "barriers_of_the_other_hops_that_were_found,_in_r²SCAN_at_the_lower_cutoff_eV": [1.65, 1.73, 1.87, 1.92, 2.12, 2.3]}, {"charge": "0", "start": {"it_is": "a peroxide ion", "bonds": ["O–O at 1.478 Å"], "its_anions": [{"atom": "O", "its_metals_(and_how_many_O_each_has)": "Ga at 1.91 Å (4 O), In at 2.31 Å (6 O)", "Bader_charge_e": -0.71}, {"atom": "O", "its_metals_(and_how_many_O_each_has)": "Ga at 1.98 Å (4 O), Ga at 2.03 Å (5 O)", "Bader_charge_e": -0.76}]}, "other_charges'_lowest_forms,_with_electrons_at_the_conduction_edge": {"−2": {"away_Å": 6.9, "over_this_start,_with_that_move_but_no_barrier_eV": {"r²SCAN": -2.9, "HSE06": -3.29, "DD-PBE0": -4.26, "HISS": -4.12, "HSE06, relaxed": -3.33}}}, "search": "36 relaxations at neighbouring places, 13 NEBs and 15 saddles, some of which may be the same", "hops": [{"hop": "the O–O bond passes to another pair of O", "saddles_on_the_way": 1, "film's_change": {"furthest_move": "O by 1.17 Å", "move_over_0.5_Å": "1 O and 1 Ga", "bonds_made": "1 Ga–O"}, "saddle": {"its_unstable_mode_moves_most": "O", "bonds": ["O–O at 1.911 Å", "O–O at 1.896 Å"], "its_anions": [{"atom": "O", "its_metals_(and_how_many_O_each_has)": "Ga at 1.93 Å (5 O), In at 2.17 Å (6 O)", "Bader_charge_e": -0.7}, {"atom": "O", "its_metals_(and_how_many_O_each_has)": "Zn at 2.00 Å (4 O), Zn at 2.16 Å (5 O), Zn at 2.17 Å (4 O), In at 2.19 Å (6 O)", "Bader_charge_e": -1.03}, {"atom": "O", "its_metals_(and_how_many_O_each_has)": "Ga at 1.91 Å (4 O), Ga at 1.96 Å (5 O), Ga at 2.15 Å (5 O)", "Bader_charge_e": -1.08}], "moving_O's_metals": "Ga at 1.93 Å (5 O), In at 2.17 Å (6 O)", "atoms_within_3.5_Å_of_the_moving_O_xyz": "O 0.00 0.00 0.00; O 0.38 1.85 0.15; O -0.73 -1.75 -0.20; Ga 1.53 0.33 1.14; In -1.66 -0.16 -1.39; O 1.21 -1.19 2.15; Ga -1.30 2.19 1.10; O -2.29 1.55 -0.32; Ga 0.43 2.26 -1.72; O -0.44 0.98 -2.68; O 2.95 0.44 0.01; Zn 0.27 -2.49 -1.76; Zn -0.24 -2.50 1.77; O -1.19 1.12 2.61; In 2.61 0.17 -2.10; O 1.74 1.63 2.51; O 1.44 -1.39 -2.86", "imaginary_wavenumber_cm⁻¹": 313}, "end": {"it_is": "a peroxide ion", "bonds": ["O–O at 1.483 Å"], "its_anions": [{"atom": "O", "its_metals_(and_how_many_O_each_has)": "Ga at 2.09 Å (5 O), In at 2.09 Å (5 O)", "Bader_charge_e": -0.72}, {"atom": "O", "its_metals_(and_how_many_O_each_has)": "Zn at 2.02 Å (4 O), Zn at 2.08 Å (5 O), Zn at 2.20 Å (4 O)", "Bader_charge_e": -0.73}]}, "end_over_the_start_eV": {"r²SCAN": 0.13, "HSE06": 0.18, "DD-PBE0": 0.18, "HISS": 0.22, "HSE06, relaxed": 0.18}, "barrier_eV": {"r²SCAN": 0.75, "HSE06": 1.17, "DD-PBE0": 1.27, "HISS": 1.53, "HSE06, relaxed": 1.17}, "barrier's_range_across_methods": {"eV": 0.78, "percent_of_their_mean": 66}, "zero-point_change_eV": -0.05, "rates": {"100 °C": {"prefactor_THz": 33.0, "log10_of_the_rate_per_second": {"r²SCAN": 3.4, "HSE06": -2.3, "DD-PBE0": -3.7, "HISS": -7.1, "HSE06, relaxed": -2.3}, "range_in_decades": 10.5}, "250 °C": {"prefactor_THz": 25.0, "log10_of_the_rate_per_second": {"r²SCAN": 6.2, "HSE06": 2.1, "DD-PBE0": 1.1, "HISS": -1.3, "HSE06, relaxed": 2.1}, "range_in_decades": 7.5}, "400 °C": {"prefactor_THz": 22.0, "log10_of_the_rate_per_second": {"r²SCAN": 7.7, "HSE06": 4.6, "DD-PBE0": 3.8, "HISS": 1.9, "HSE06, relaxed": 4.6}, "range_in_decades": 5.8}}}], "barriers_of_the_other_hops_that_were_found,_in_r²SCAN_at_the_lower_cutoff_eV": [1.14, 1.25, 1.36, 1.63, 1.79, 2.06], "notes": ["r²SCAN's search also met a minimum 0.15 eV under the start, with the defect 2.6 Å away and 2 of the atoms moved by over 0.5 Å.", "In r²SCAN, HSE06, DD-PBE0, HISS and relaxed HSE06, another charge's lowest form lies under the top of every hop that was found, so it may sooner change its charge in a film that has free electrons. Doing so in place may take more."]}], "note_on_the_runs": "A run of rough relaxations has up to four, with the time of all and the steps of the longest.", "run_times": ["rough r²SCAN relaxations of a search, in our DFT code, 15 runs (169 atoms): 373 to 2,237 s each on 4 vCPUs (AMD EPYC, Intel Xeon).", "rough r²SCAN bands, with their saddles and descents, in our DFT code, 33 runs (169 atoms): 248 to 5,998 s each on 4 vCPUs (AMD EPYC, Intel Xeon).", "r²SCAN saddle search and single point, in our DFT code, 3 runs (169 atoms): 311 to 459 s each on 8 vCPUs (AMD EPYC, Intel Xeon).", "single points in HSE06, DD-PBE0, HISS, with the search for lower states, in our DFT code (169 atoms): 1,804 s on 16 vCPUs (Intel Xeon).", "HSE06 saddle search and single point, in our DFT code (169 atoms): 789 s on 16 vCPUs (AMD EPYC).", "r²SCAN relaxation and single point, in our DFT code, 3 runs (169 atoms): 223 to 371 s each on 8 vCPUs (AMD EPYC, Intel Xeon).", "single points in HSE06, DD-PBE0, HISS, with the search for lower states, in our DFT code, 5 runs (169 atoms): 38 to 44 s each on one H100.", "HSE06 relaxation and single point, in our DFT code, 3 runs (169 atoms): 23 to 32 s each on one H100.", "the whole cell's rough r²SCAN force constants, by finite differences, in our DFT code, 5 runs (169 atoms): 181 to 197 s each on one H100.", "HSE06 saddle search and single point, in our DFT code, 2 runs (169 atoms): 30 s each on one H100."]}